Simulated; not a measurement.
{"material": "R3c BaB₂O₄(11-20) on P6₃/mmc InSe(0001)", "family": "junctions of semiconductors and insulators", "design": {"substrate": "InSe", "film": "BaB2O4", "fit": 1}, "method": "One abrupt interface between two stoichiometric slabs in vacuum, at 0 K, with the film strained to the substrate. Indices are on the axes of each space group's standard setting. Each crystal was relaxed beforehand in r²SCAN+rVV10 in VASP. The learned potential PET-MAD ranked its faces and endings, and with D3 chose the arrangement, and but for magnetic metals and some other magnets set the film's thinning and inner displacements and each slab's far face, which DFT holds as they are. r²SCAN+rVV10 in our DFT code (PAW, 480 eV, dipole correction) relaxed up to 6 Å on each side of the interface, and the same atoms of each slab alone, for up to three pairs of endings. The values are those of the pair with the highest work of separation less the cost of its two cuts, which is the potential's less what the bare slabs gain in DFT. Band edges are those of the unstrained bulk crystals in HSE06, plus any spin–orbit shift from r²SCAN in VASP, lined up by the atoms' potentials in each slab's middle, and followed to the interface along any field there.", "check_against_measurements": {"summary": "The valence offsets were compared with published measurements on 103 pairs, whatever face was measured, and the conduction offsets on 40, many of them derived from measured gaps. They were 0.91 and 0.93 eV off (root mean square). Half of the valence offsets were within 0.38 eV, but 19 missed by over 1 eV, and the worst by 3.9 eV. Sorted afterwards, those with a face that is said to be made neutral by a partly filled plane, or with a warning of a field, did no better than predicting no change, and those with a gap of over 6 eV were about 1.2 eV off. The work and the dipole are unchecked. About a fifth of the library was added after this comparison: most of its magnets, ordered alloys and semimetals, every crystal of over 24 atoms, and those with Pr, Nd or a noble gas.", "properties": {"valence offset": {"bar": "missed, with a mean error in a change of 0.92 eV, against a bar of 0.35 and 1.76 for predicting no change", "least_change_taken_as_resolved": "0.95 eV"}, "conduction offset": {"bar": "missed, with a mean error in a change of 0.70 eV, against a bar of 0.35 and 1.42 for predicting no change", "least_change_taken_as_resolved": "0.95 eV"}}}, "warnings": ["Only those faces of BaB₂O₄ that have small cells were tried, so it may have one of lower energy.", "Nothing tests how far the two crystals would react in time, or whether this interface could be grown. Other faces, endings or oxygen contents can give very different values."], "substrate": {"formula": "InSe", "space_group": "P6_3/mmc", "lattice_lengths_A": [4.026, 4.026, 16.911], "face": "(0001)", "cells_in_the_ending": 1, "outer_planes_before_relaxing": "Se, In at 1.3 Å", "on_the_relaxed_bare_face": "each element's outermost atom lies at a depth of 0.0 Å for Se and 1.3 Å for In", "hse06_gap_eV": 1.12, "r2scan_rvv10_gap_without_spin_orbit_coupling_eV": 0.81, "spin_orbit_coupling_included": true, "bare_ionisation_energy_eV": 5.69, "bare_electron_affinity_eV": 4.57}, "film": {"formula": "BaB2O4", "space_group": "R3c", "lattice_lengths_A": [12.534, 12.534, 12.445], "face": "(11-20)", "cells_in_the_ending": 1, "outer_planes_before_relaxing": "O₂, Ba₂O at 0.5 Å, BaO at 0.9 Å, B₂O₂ at 1.3 Å", "on_the_relaxed_bare_face": "each element's outermost atom lies at a depth of 0.0 Å for O, 0.3 Å for Ba and 1.2 Å for B", "note": "The lattice lengths are the unstrained crystal's, and the bare levels the strained film's.", "hse06_gap_eV": 6.72, "r2scan_rvv10_gap_without_spin_orbit_coupling_eV": 5.47, "spin_orbit_coupling_included": true, "bare_ionisation_energy_eV": 6.29, "bare_electron_affinity_eV": -0.44}, "fit": "1 cell of BaB₂O₄(11-20) on 6 of InSe(0001), with [1-10-1] along [11-20], in 84.2 Å² and 198 atoms; the film is strained by −3.0% and −3.6% in the plane and +2.6% along its normal", "values": {"valence_offset_eV": -1.07, "conduction_offset_eV": 4.53, "work_of_separation_J_per_m2": 0.28, "shortest_distance_across_A": 2.97, "interface_dipole_eV": -0.48, "alignment": "straddling (type I), with the lower conduction edge in InSe and the higher valence edge in InSe"}, "standard_errors": {}, "definitions": {"valence_offset_eV": "The film's valence edge less the substrate's.", "conduction_offset_eV": "The film's conduction edge less the substrate's.", "work_of_separation_J_per_m2": "The energy to part the interface into two relaxed slabs, with the film still strained.", "shortest_distance_across_A": "The shortest distance between an atom of the substrate and one of the film.", "interface_dipole_eV": "How far joining raises the film's levels against the substrate's, from where a common vacuum level puts them."}, "search": ["the learned potential PET-MAD, with D3's dispersion, relaxed 32 placings, and has a work of separation of 0.33 J/m² for this one", "InSe ends, before relaxing and in one cell of its face, in Se, In at 1.3 Å", "BaB₂O₄ ends, before relaxing and in one cell of its face, in O₂, Ba₂O at 0.5 Å, BaO at 0.9 Å, B₂O₂ at 1.3 Å"], "other_endings": [], "bonding": "shortest distance across 2.97 Å (O–Se, the film's atom first); contacts within 1.17 times their covalent radii and 0.7 Å of both atoms' shortest: Ba–Se 4.8 per nm² at 3.52–3.79 Å", "structure": {"cell_A": [[-8.051, 0.0, 0.0], [2.013, -10.459, 0.0], [0.0, 0.0, 56.0]], "symbols": "Se In In Se Se In In Se Se In In Se Se In In Se Se In In Se Se In In Se Se In In Se Se In In Se Se In In Se Se In In Se Se In In Se Se In In Se Se In In Se Se In In Se Se In In Se Se In In Se Se In In Se Se In In Se O O Ba Ba O O Ba B B O O B O O B O B O O B O O B O O B O B O O B O O B B Ba O O Ba Ba O O O O Ba Ba O O Ba B B O O B O O B O B O O B O O B O O B O B O O B O O B B Ba O O Ba Ba O O O O Ba Ba O O Ba B B O O B O O B O B O O B O O B O O B O B O O B O O B B Ba O O Ba Ba O O", "substrate_atoms": 72, "positions_from_the_learned_potential_A": [[-4.02, -4.64, 6.58], [-2.01, -5.8, 7.85], [-2.01, -5.81, 10.65], [-4.03, -4.65, 11.92], [-2.01, -5.81, 15.05], [-4.03, -4.65, 16.31], [-4.03, -4.65, 19.1], [-2.01, -5.81, 20.37], [-4.03, -4.65, 23.5], [-2.02, -5.81, 24.77], [-2.02, -5.83, 27.58], [-4.04, -4.64, 28.84], [-6.03, -1.16, 6.58], [-4.02, -2.32, 7.85], [-4.03, -2.32, 10.65], [-6.04, -1.16, 11.92], [-4.03, -2.32, 15.05], [-6.04, -1.16, 16.31], [-6.04, -1.16, 19.1], [-4.03, -2.32, 20.37], [-6.04, -1.16, 23.5], [-4.02, -2.33, 24.75], [-4.0, -2.32, 27.52], [-6.01, -1.18, 28.81], [0.01, -4.64, 6.58], [-6.03, -5.8, 7.85], [-6.04, -5.81, 10.65], [-0.0, -4.65, 11.92], [-6.04, -5.81, 15.05], [-0.0, -4.65, 16.31], [-0.0, -4.65, 19.1], [-6.04, -5.81, 20.37], [-0.0, -4.65, 23.5], [-6.04, -5.81, 24.74], [-6.01, -5.81, 27.5], [0.03, -4.67, 28.79], [-2.01, -1.16, 6.58], [0.01, -2.32, 7.85], [-0.0, -2.32, 10.65], [-2.01, -1.16, 11.92], [-0.0, -2.32, 15.05], [-2.01, -1.16, 16.31], [-2.01, -1.16, 19.1], [-0.0, -2.32, 20.37], [-2.01, -1.16, 23.5], [-0.01, -2.32, 24.79], [-0.03, -2.3, 27.61], [-2.06, -1.15, 28.87], [-2.01, -8.13, 6.58], [0.01, -9.29, 7.85], [-0.0, -9.3, 10.65], [-2.01, -8.13, 11.92], [-0.0, -9.3, 15.05], [-2.01, -8.13, 16.31], [-2.01, -8.13, 19.1], [-0.0, -9.3, 20.37], [-2.01, -8.13, 23.5], [-0.0, -9.3, 24.76], [-0.04, -9.33, 27.54], [-2.0, -8.14, 28.89], [-6.03, -8.13, 6.58], [-4.02, -9.29, 7.85], [-4.03, -9.3, 10.65], [-6.04, -8.13, 11.92], [-4.03, -9.3, 15.05], [-6.04, -8.13, 16.31], [-6.04, -8.13, 19.1], [-4.03, -9.3, 20.37], [-6.04, -8.13, 23.5], [-4.02, -9.3, 24.77], [-3.99, -9.3, 27.59], [-6.05, -8.14, 28.79], [-3.43, -7.14, 49.42], [-1.32, -5.08, 49.0], [-1.28, -8.39, 49.11], [-4.41, -1.86, 48.8], [-3.42, -10.06, 48.78], [-6.78, -2.73, 48.41], [-6.89, -5.3, 48.45], [-3.54, -6.81, 48.18], [-1.68, -4.56, 47.86], [-0.72, -1.43, 48.19], [-5.52, -9.09, 48.12], [-4.28, -9.67, 47.86], [-2.78, -3.71, 47.64], [-2.67, -0.1, 47.86], [0.39, -2.08, 47.67], [-4.55, -6.02, 47.62], [-1.56, -0.66, 47.4], [0.71, -7.7, 47.44], [-2.61, -7.29, 47.18], [-6.25, -8.4, 47.16], [-0.87, -4.81, 46.7], [-3.97, -9.85, 46.48], [-3.07, -3.13, 46.39], [-7.53, -2.06, 46.27], [-4.11, -2.32, 46.24], [-4.72, -5.76, 46.26], [-1.27, -0.54, 46.02], [-2.64, -6.97, 45.83], [-5.84, -5.21, 45.84], [-5.74, -8.43, 45.84], [-1.08, -4.25, 45.45], [-2.2, -3.4, 45.34], [-3.67, -6.11, 45.41], [-4.63, -9.18, 45.44], [-0.3, -1.33, 45.39], [-1.67, -10.19, 45.01], [-1.82, -7.48, 44.94], [-0.34, -4.48, 44.39], [0.63, -6.9, 44.41], [-5.94, -3.07, 44.37], [-4.19, -9.23, 44.19], [-0.13, -1.41, 44.08], [-4.15, -1.41, 43.05], [-0.17, -9.23, 42.94], [-1.92, -3.02, 42.73], [-3.41, -6.8, 42.71], [-4.47, -4.41, 42.5], [-5.82, -7.45, 42.16], [-5.75, -10.15, 42.15], [-4.32, -1.22, 41.76], [-0.57, -9.06, 41.7], [0.34, -6.18, 41.72], [-6.41, -3.38, 41.67], [-5.19, -4.06, 41.46], [-1.76, -8.4, 41.37], [-1.75, -5.15, 41.29], [-6.6, -6.89, 41.26], [-5.4, -0.53, 41.22], [-0.63, -5.67, 40.86], [-0.23, -2.16, 40.86], [-3.42, -1.75, 40.82], [-7.2, -2.88, 40.64], [0.17, -9.52, 40.58], [-4.86, -4.3, 40.11], [-2.17, -8.11, 40.05], [-6.43, -6.98, 39.88], [-3.25, -7.39, 39.83], [-5.66, -0.43, 39.84], [-0.36, -5.75, 39.48], [-3.58, -1.66, 39.44], [-4.77, -10.37, 39.41], [-6.78, -3.17, 39.33], [-0.16, -9.29, 39.24], [-1.37, -8.61, 39.02], [-4.7, -0.95, 38.98], [-5.6, -3.83, 39.0], [0.71, -6.45, 38.94], [-2.73, -4.92, 38.54], [-2.8, -2.22, 38.54], [0.56, -9.64, 38.19], [-0.39, -1.58, 37.99], [-4.94, -8.25, 37.97], [-5.2, -4.0, 37.76], [0.88, -6.64, 37.65], [-3.15, -6.64, 36.62], [-1.17, -4.0, 36.51], [-0.91, -8.35, 36.3], [-4.42, -1.66, 36.25], [-3.4, -9.71, 36.25], [-6.87, -2.24, 35.73], [-6.72, -4.97, 35.66], [-3.31, -6.56, 35.31], [-1.63, -3.94, 35.27], [-0.68, -0.9, 35.21], [-5.28, -8.62, 35.36], [-4.15, -9.45, 35.2], [-2.76, -3.21, 34.88], [-2.84, -0.0, 34.74], [-7.67, -1.73, 34.81], [-4.29, -5.81, 34.67], [-1.71, -0.55, 34.33], [0.86, -7.49, 34.5], [-2.47, -7.28, 34.45], [-6.15, -8.29, 34.33], [-0.96, -4.58, 34.22], [-3.93, -9.95, 33.92], [-3.25, -3.15, 33.55], [-7.59, -2.02, 33.46], [-4.36, -2.47, 33.31], [-4.57, -5.95, 33.29], [-1.51, -0.81, 32.97], [-2.6, -7.35, 33.05], [-5.7, -5.44, 32.83], [-5.86, -8.83, 33.07], [-1.29, -4.42, 32.85], [-2.52, -3.81, 32.58], [-3.7, -6.69, 32.51], [-4.73, -9.61, 32.78], [-0.45, -1.56, 32.44], [-3.94, -0.1, 32.14], [-1.72, -8.02, 32.33], [-0.45, -4.85, 31.93], [0.57, -7.11, 31.81], [-6.26, -3.31, 31.59], [-4.37, -10.01, 31.6], [-0.28, -1.9, 31.21]], "relaxed_positions_A": [[-4.02, -4.64, 6.58], [-2.01, -5.8, 7.85], [-2.01, -5.81, 10.65], [-4.03, -4.65, 11.92], [-2.01, -5.81, 15.05], [-4.03, -4.65, 16.31], [-4.03, -4.65, 19.1], [-2.01, -5.81, 20.37], [-4.03, -4.65, 23.5], [-2.02, -5.81, 24.77], [-2.03, -5.82, 27.57], [-4.04, -4.63, 28.82], [-6.03, -1.16, 6.58], [-4.02, -2.32, 7.85], [-4.03, -2.32, 10.65], [-6.04, -1.16, 11.92], [-4.03, -2.32, 15.05], [-6.04, -1.16, 16.31], [-6.04, -1.16, 19.1], [-4.03, -2.32, 20.37], [-6.04, -1.16, 23.5], [-4.02, -2.33, 24.75], [-4.0, -2.31, 27.51], [-6.0, -1.16, 28.8], [0.01, -4.64, 6.58], [-6.03, -5.8, 7.85], [-6.04, -5.81, 10.65], [0.0, -4.65, 11.92], [-6.04, -5.81, 15.05], [0.0, -4.65, 16.31], [0.0, -4.65, 19.1], [-6.04, -5.81, 20.37], [0.0, -4.65, 23.5], [-6.03, -5.81, 24.74], [-6.03, -5.8, 27.5], [0.02, -4.67, 28.78], [-2.01, -1.16, 6.58], [0.01, -2.32, 7.85], [0.0, -2.32, 10.65], [-2.01, -1.16, 11.92], [0.0, -2.32, 15.05], [-2.01, -1.16, 16.31], [-2.01, -1.16, 19.1], [0.0, -2.32, 20.37], [-2.01, -1.16, 23.5], [-0.01, -2.32, 24.8], [-0.03, -2.29, 27.62], [-2.05, -1.15, 28.88], [-2.01, -8.13, 6.58], [0.01, -9.29, 7.85], [0.0, -9.3, 10.65], [-2.01, -8.13, 11.92], [0.0, -9.3, 15.05], [-2.01, -8.13, 16.31], [-2.01, -8.13, 19.1], [0.0, -9.3, 20.37], [-2.01, -8.13, 23.5], [-0.0, -9.3, 24.76], [-0.04, -9.32, 27.53], [-2.0, -8.13, 28.87], [-6.03, -8.13, 6.58], [-4.02, -9.29, 7.85], [-4.03, -9.3, 10.65], [-6.04, -8.13, 11.92], [-4.03, -9.3, 15.05], [-6.04, -8.13, 16.31], [-6.04, -8.13, 19.1], [-4.03, -9.3, 20.37], [-6.04, -8.13, 23.5], [-4.02, -9.3, 24.78], [-3.99, -9.29, 27.58], [-6.05, -8.13, 28.77], [-3.43, -7.14, 49.41], [-1.31, -5.09, 48.99], [-1.27, -8.4, 49.1], [-4.41, -1.86, 48.79], [-3.42, -10.06, 48.77], [-6.77, -2.73, 48.4], [-6.89, -5.3, 48.44], [-3.53, -6.81, 48.17], [-1.67, -4.57, 47.85], [-0.72, -1.43, 48.18], [-5.51, -9.09, 48.11], [-4.27, -9.68, 47.85], [-2.77, -3.71, 47.62], [-2.67, -0.11, 47.85], [0.39, -2.09, 47.66], [-4.55, -6.03, 47.61], [-1.56, -0.66, 47.39], [0.72, -7.7, 47.43], [-2.61, -7.29, 47.17], [-6.24, -8.4, 47.15], [-0.87, -4.82, 46.69], [-3.96, -9.86, 46.47], [-3.07, -3.13, 46.38], [-7.53, -2.06, 46.26], [-4.1, -2.32, 46.23], [-4.72, -5.77, 46.24], [-1.27, -0.55, 46.01], [-2.63, -6.97, 45.82], [-5.84, -5.22, 45.83], [-5.74, -8.43, 45.82], [-1.08, -4.25, 45.44], [-2.2, -3.41, 45.33], [-3.67, -6.11, 45.4], [-4.63, -9.19, 45.42], [-0.29, -1.33, 45.38], [-1.67, -10.19, 45.0], [-1.81, -7.48, 44.93], [-0.34, -4.48, 44.38], [0.63, -6.9, 44.4], [-5.93, -3.07, 44.36], [-4.19, -9.24, 44.18], [-0.12, -1.42, 44.06], [-4.15, -1.42, 43.04], [-0.16, -9.23, 42.93], [-1.91, -3.03, 42.71], [-3.41, -6.8, 42.7], [-4.47, -4.41, 42.49], [-5.82, -7.45, 42.15], [-5.75, -10.15, 42.14], [-4.32, -1.23, 41.75], [-0.57, -9.07, 41.68], [0.34, -6.18, 41.71], [-6.4, -3.38, 41.66], [-5.19, -4.06, 41.45], [-1.75, -8.4, 41.35], [-1.75, -5.15, 41.28], [-6.6, -6.89, 41.25], [-5.39, -0.53, 41.21], [-0.62, -5.67, 40.85], [-0.22, -2.17, 40.85], [-3.41, -1.75, 40.81], [-7.2, -2.88, 40.63], [0.18, -9.53, 40.57], [-4.85, -4.3, 40.1], [-2.17, -8.11, 40.04], [-6.43, -6.98, 39.87], [-3.24, -7.39, 39.82], [-5.66, -0.44, 39.83], [-0.36, -5.76, 39.47], [-3.58, -1.66, 39.42], [-4.77, -10.38, 39.4], [-6.78, -3.17, 39.32], [-0.16, -9.29, 39.23], [-1.37, -8.61, 39.01], [-4.69, -0.95, 38.97], [-5.6, -3.84, 38.99], [0.72, -6.46, 38.93], [-2.72, -4.92, 38.53], [-2.8, -2.22, 38.52], [0.56, -9.64, 38.18], [-0.39, -1.58, 37.98], [-4.93, -8.26, 37.96], [-5.19, -4.01, 37.75], [0.88, -6.65, 37.63], [-3.14, -6.65, 36.61], [-1.17, -4.0, 36.5], [-0.91, -8.34, 36.31], [-4.42, -1.67, 36.27], [-3.4, -9.73, 36.24], [-6.85, -2.25, 35.67], [-6.71, -4.97, 35.68], [-3.3, -6.56, 35.3], [-1.62, -3.95, 35.26], [-0.66, -0.89, 35.18], [-5.27, -8.62, 35.34], [-4.14, -9.46, 35.18], [-2.74, -3.2, 34.86], [-2.83, -0.01, 34.73], [-7.66, -1.73, 34.77], [-4.28, -5.79, 34.66], [-1.7, -0.55, 34.32], [0.87, -7.5, 34.48], [-2.48, -7.29, 34.43], [-6.15, -8.31, 34.31], [-0.95, -4.6, 34.21], [-3.93, -9.96, 33.9], [-3.25, -3.16, 33.54], [-7.6, -2.03, 33.41], [-4.36, -2.48, 33.28], [-4.58, -5.94, 33.29], [-1.53, -0.82, 32.95], [-2.61, -7.34, 33.03], [-5.7, -5.42, 32.83], [-5.88, -8.86, 33.06], [-1.28, -4.43, 32.84], [-2.51, -3.82, 32.57], [-3.72, -6.69, 32.5], [-4.74, -9.64, 32.76], [-0.47, -1.56, 32.41], [-3.95, -0.09, 32.19], [-1.73, -8.0, 32.3], [-0.43, -4.84, 31.92], [0.57, -7.11, 31.84], [-6.25, -3.3, 31.6], [-4.38, -10.04, 31.58], [-0.3, -1.88, 31.16]], "largest_force_eV_per_A": 0.037}, "notes_on_the_results": {"warnings": ["In the slab of BaB₂O₄, the elements' potentials have shifted from the bulk's by amounts that differ by 0.29 eV, and their mean places its edges."]}, "run_times": ["structure search with the learned potential PET-MAD and D3 (198 atoms): 602 s on 16 vCPUs (AMD EPYC).", "r²SCAN+rVV10 potentials and edges of a bulk crystal in our DFT code, 2 runs (8 to 42 atoms): 8 to 18 s each on 16 vCPUs (AMD EPYC, Intel Xeon).", "HSE06 band edges of a bulk crystal in our DFT code (8 atoms): 14 s on 16 vCPUs (Intel Xeon).", "HSE06 band edges of a bulk crystal in our DFT code (42 atoms): 25 s on 60 vCPUs (AMD EPYC).", "r²SCAN+rVV10 relaxation of a slab in our DFT code, 3 runs (72 to 198 atoms): 85 to 889 s each on 16 vCPUs (Intel Xeon).", "r²SCAN+rVV10 single point of a slab in our DFT code, 3 runs (72 to 198 atoms): 122 to 346 s each on 16 vCPUs (Intel Xeon)."]}